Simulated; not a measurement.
{"series": "On bare Cr₂O₃(01-12), MCl₄ converts the oxide: one Cr atom leaves with Cl ligands, and the rest of the reagent stays", "what_changes": "the central atom M", "about": "These values are gathered from the members' own records, and the series may have further members that aren't given here. A pair of members is compared in the methods that have both. The methods disagree on it if two put it in opposite orders, each by more than any stated margin, and it's otherwise too close to tell if one is within that margin. Signs are counted likewise. A percentage is null where the mean size is within the margin. Agreement between methods doesn't show that they're right.", "quantities": [{"quantity": "the energy of the conversion, in eV", "methods_and_checks": ["A model of a step in thermal atomic layer etching. Materials and reagents are varied systematically, so this pair needn't be a known or workable etch. Each value is the energy of its equation's right side less the left, so a large positive one is a very unfavourable step. What isn't in square brackets is a gas. Each gas is the one written molecule, though some would condense or form dimers, as those of Al and Ga do strongly. A conversion counts from the free reagent and the bare surface, so it includes the binding of all that stays. The merely adsorbed reagent may lie far lower, so a negative value doesn't show that the oxide is etched. Plane-wave PAW DFT, with no zero-point terms. Learned potentials proposed the structures, r²SCAN+rVV10 converged them, and any other method is a single point on those. RPBE has no dispersion term, so can put a state that dispersion binds, as it does a large adsorbed molecule, far too high. This sort of step hasn't been checked against measurements on surfaces. With two or more ligands on the atom, one search alone can miss a far lower form. "], "members": [{"member": "Si", "note": "[surface] + SiCl₄ → [converted surface, 1 Cl] + CrCl₃.", "r²SCAN+rVV10": 0.43, "HSE06-D3(BJ)": 0.16, "rev-vdW-DF2": 0.37, "RPBE": 0.32, "ωB97M-V": 0.21}, {"member": "Ti", "note": "[surface] + TiCl₄ → [converted surface, 1 Cl] + CrCl₃.", "r²SCAN+rVV10": 0.04, "HSE06-D3(BJ)": -0.32, "rev-vdW-DF2": -0.03, "RPBE": 0.04, "ωB97M-V": -0.17}, {"member": "Zr", "note": "[surface] + ZrCl₄ → [converted surface, 1 Cl] + CrCl₃.", "r²SCAN+rVV10": -0.14, "HSE06-D3(BJ)": -0.55, "rev-vdW-DF2": -0.19, "RPBE": 0.0, "ωB97M-V": -0.44}], "agreement": {"margin": 0.03, "all methods but RPBE": {"on_each_member's_sign": {"agree": 2, "disagree": 1}, "on_each_pair's_order": {"agree": 3, "disagree": 0}}, "all methods": {"on_each_member's_sign": {"agree": 1, "disagree": 1, "too_close_to_tell": 1}, "on_each_pair's_order": {"agree": 3, "disagree": 0}}, "HSE06-D3(BJ) against r²SCAN+rVV10": {"on_each_member's_sign": {"agree": 2, "disagree": 1}, "on_each_pair's_order": {"agree": 3, "disagree": 0}, "mean_difference": -0.347, "mean_absolute_difference_as_percent_of_the_mean_size": 170.5, "mean_absolute_difference_in_changes_between_members_as_percent_of_their_mean_size": 24.6}, "rev-vdW-DF2 against r²SCAN+rVV10": {"on_each_member's_sign": {"agree": 2, "disagree": 0, "too_close_to_tell": 1}, "on_each_pair's_order": {"agree": 3, "disagree": 0}, "mean_difference": -0.06, "mean_absolute_difference_as_percent_of_the_mean_size": 29.5, "mean_absolute_difference_in_changes_between_members_as_percent_of_their_mean_size": 3.5}, "ωB97M-V against r²SCAN+rVV10": {"on_each_member's_sign": {"agree": 2, "disagree": 1}, "on_each_pair's_order": {"agree": 3, "disagree": 0}, "mean_difference": -0.243, "mean_absolute_difference_as_percent_of_the_mean_size": 119.7, "mean_absolute_difference_in_changes_between_members_as_percent_of_their_mean_size": 15.8}, "RPBE against r²SCAN+rVV10": {"on_each_member's_sign": {"agree": 2, "disagree": 0, "too_close_to_tell": 1}, "on_each_pair's_order": {"agree": 3, "disagree": 0}, "mean_difference": 0.01, "mean_absolute_difference_as_percent_of_the_mean_size": 41.0, "mean_absolute_difference_in_changes_between_members_as_percent_of_their_mean_size": 43.9}}}]}